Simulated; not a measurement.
{"material": "amorphous Si₆₈Sc₁₄Mg₁₀Al₈ oxynitride with 23% N", "family": "silicate, aluminate and oxynitride glasses", "design": {"Al": 8, "Mg": 10, "Sr": 0, "La": 0, "Y": 0, "Sc": 14, "Ta": 0, "Ti": 0, "nitrogen": 23}, "nominal_atomic_percent": {"Si": 26.1, "Sc": 5.37, "Mg": 3.84, "Al": 3.07, "O": 47.45, "N": 14.17}, "method": "One small cell of this glass, which a learned potential quenched from the melt. r²SCAN in the DFT code relaxed the atoms without spin, in a cell whose volume the potential had set, and HSE06 was run on the result. A gap lies between a cell's highest filled and lowest empty levels at Γ, so tail and defect states count. The formation energy is from the elements' crystals and O₂ and N₂ molecules, with no correction. The quench is many orders of magnitude faster than any real melt's, and the glass has no hydrogen or pores, so a deposited film may be denser or lighter. This composition may crystallise, unmix or lose nitrogen when it is really melted.", "check_against_measurements": "None of these values has been checked against measurements.", "atoms_in_the_cell": {"Al": 2, "Mg": 3, "N": 11, "O": 37, "Sc": 5, "Si": 20}, "shows_crystalline_order": false, "formation_energy_ev_per_atom": -2.576, "r2scan_gap_ev": 3.759, "hse06_gap_ev": 4.756, "relaxation": {"converged": true, "steps": 7, "energy_change_ev": -0.1, "largest_force_left_ev_per_angstrom": 0.047}, "structure_from_the_learned_potential": {"cubic_cell_side_angstrom": 9.974, "positions_angstrom": {"Al": [[1.434, 7.431, 9.829], [3.271, 7.457, 5.411]], "Mg": [[1.372, 6.537, 3.074], [1.702, 8.933, 7.139], [6.89, 4.162, 4.556]], "N": [[6.714, 5.167, 8.491], [2.575, 8.698, 9.108], [3.335, 1.262, 3.844], [8.344, 2.774, 4.843], [5.341, 1.734, 1.787], [2.8, 4.052, 0.515], [8.46, 0.294, 3.477], [4.61, 6.339, 4.802], [3.417, 9.711, 1.622], [4.963, 3.563, 4.02], [6.887, 2.556, 9.42]], "O": [[1.161, 2.168, 5.886], [6.631, 3.101, 6.786], [7.049, 6.02, 3.446], [6.083, 9.186, 2.393], [5.34, 9.518, 9.809], [7.784, 2.693, 2.171], [9.719, 7.762, 3.389], [1.086, 6.198, 8.66], [9.1, 2.455, 7.594], [6.099, 4.385, 1.048], [1.791, 3.082, 8.24], [6.707, 7.787, 7.658], [7.201, 6.812, 0.613], [9.928, 5.421, 2.115], [0.017, 9.215, 5.551], [8.596, 0.695, 9.806], [4.614, 6.249, 9.849], [1.096, 0.056, 3.195], [9.933, 9.307, 8.121], [3.72, 8.525, 6.698], [5.959, 0.983, 4.319], [1.095, 0.606, 0.314], [6.948, 5.85, 5.87], [0.284, 2.581, 2.932], [9.508, 3.275, 9.937], [9.905, 8.206, 0.505], [0.372, 4.592, 6.634], [4.241, 5.624, 2.313], [3.345, 1.441, 9.443], [2.754, 8.31, 3.942], [1.608, 6.955, 6.184], [6.822, 8.359, 4.751], [2.426, 4.78, 3.935], [2.224, 6.604, 1.184], [8.959, 6.688, 7.178], [7.564, 0.622, 6.626], [4.492, 3.507, 8.372]], "Sc": [[1.924, 2.715, 4.196], [8.477, 6.725, 2.119], [0.745, 3.847, 1.318], [4.631, 8.253, 8.486], [8.43, 8.901, 6.807]], "Si": [[6.836, 9.719, 3.742], [6.256, 6.776, 4.646], [4.856, 1.947, 3.503], [3.461, 5.55, 0.919], [8.539, 2.226, 9.261], [2.713, 9.79, 3.186], [7.867, 2.141, 6.287], [3.134, 3.032, 9.178], [9.829, 9.29, 3.937], [5.106, 0.049, 1.341], [4.087, 4.998, 3.803], [6.21, 5.7, 0.089], [7.321, 6.312, 7.396], [8.733, 2.059, 3.374], [2.654, 0.105, 0.119], [0.69, 3.076, 7.096], [0.577, 6.113, 7.153], [6.108, 3.558, 8.253], [9.854, 9.648, 9.72], [6.5, 2.806, 1.142]]}}, "structure_relaxed_by_dft": {"cubic_cell_side_angstrom": 9.974, "positions_angstrom": {"Al": [[1.445, 7.41, 9.83], [3.283, 7.465, 5.419]], "Mg": [[1.374, 6.574, 3.07], [1.752, 8.949, 7.156], [6.88, 4.206, 4.556]], "N": [[6.682, 5.159, 8.465], [2.592, 8.688, 9.123], [3.329, 1.287, 3.842], [8.312, 2.802, 4.823], [5.328, 1.726, 1.794], [2.784, 4.042, 0.534], [8.461, 0.319, 3.49], [4.612, 6.352, 4.795], [3.421, 9.676, 1.648], [4.974, 3.588, 4.015], [6.893, 2.538, 9.416]], "O": [[1.136, 2.146, 5.889], [6.615, 3.089, 6.772], [7.051, 6.039, 3.433], [6.098, 9.188, 2.394], [5.365, 9.539, 9.81], [7.777, 2.713, 2.153], [9.724, 7.788, 3.356], [1.089, 6.179, 8.667], [9.085, 2.432, 7.582], [6.06, 4.361, 1.012], [1.811, 3.026, 8.232], [6.725, 7.786, 7.661], [7.188, 6.79, 0.59], [9.901, 5.456, 2.097], [0.002, 9.19, 5.55], [8.594, 0.653, 9.783], [4.599, 6.238, 9.83], [1.1, 0.088, 3.233], [0.02, 9.316, 8.126], [3.727, 8.54, 6.697], [5.959, 1.009, 4.31], [1.091, 0.577, 0.363], [6.96, 5.873, 5.857], [0.281, 2.607, 2.924], [9.53, 3.216, 9.92], [9.902, 8.181, 0.491], [0.402, 4.576, 6.644], [4.258, 5.643, 2.311], [3.341, 1.43, 9.502], [2.735, 8.306, 3.961], [1.616, 6.945, 6.199], [6.808, 8.378, 4.741], [2.427, 4.784, 3.912], [2.228, 6.594, 1.194], [8.971, 6.687, 7.189], [7.567, 0.615, 6.591], [4.489, 3.478, 8.395]], "Sc": [[1.912, 2.717, 4.209], [8.471, 6.769, 2.091], [0.716, 3.881, 1.303], [4.642, 8.291, 8.494], [8.461, 8.916, 6.856]], "Si": [[6.831, 9.742, 3.748], [6.259, 6.798, 4.629], [4.854, 1.979, 3.513], [3.464, 5.543, 0.926], [8.538, 2.188, 9.25], [2.714, 9.795, 3.21], [7.851, 2.134, 6.258], [3.132, 3.01, 9.209], [9.826, 9.301, 3.938], [5.105, 0.042, 1.348], [4.088, 5.01, 3.796], [6.192, 5.689, 0.073], [7.326, 6.311, 7.39], [8.727, 2.08, 3.358], [2.648, 0.083, 0.155], [0.689, 3.055, 7.107], [0.585, 6.103, 7.158], [6.103, 3.534, 8.249], [9.872, 9.631, 9.726], [6.483, 2.786, 1.135]]}}, "run_times": ["a learned potential's quench at 7 K/ps in LAMMPS, 4 melts to a run, 4 runs (399 to 401 atoms): 3,622 to 3,693 s each on 4 vCPUs (AMD EPYC, Intel Xeon).", "a learned potential's quench of 6 small cells in LAMMPS (78 atoms): 374 s on 4 vCPUs (AMD EPYC).", "r²SCAN relaxation, 6 runs (78 to 81 atoms): 25 to 59 s each on 16 vCPUs (Intel Xeon).", "r²SCAN single point, 6 runs (78 to 81 atoms): 7 to 13 s each on 16 vCPUs (Intel Xeon).", "HSE06 single point, 6 runs (78 to 81 atoms): 17 to 40 s each on 16 vCPUs (Intel Xeon)."]}